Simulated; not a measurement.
{"series": "Local modes of N_C–O_i in 4H-SiC, by charge", "what_changes": "the charge", "about": "These values are gathered from the members' own records, and the series may have further members that aren't given here. A pair of members is compared in the methods that have both. The methods disagree on it if two put it in opposite orders, each by more than any stated margin, and it's otherwise too close to tell if one is within that margin. Signs are counted likewise. A percentage is null where the mean size is within the margin. Agreement between methods doesn't show that they're right.", "quantities": [{"quantity": "the harmonic wavenumber of the highest local vibrational mode of the defect's light atoms and their neighbours, in cm⁻¹", "methods_and_checks": ["Plane-wave PAW DFT in VASP, by finite displacements, in cells of 64 to 224 sites. Each method relaxes the defect itself, on one fixed lattice. A mode counts as local only outside the host's phonon bands, so a defect with none may still vibrate faster than one whose mode lies in a gap between them. Another method's value is for the mode that is highest in r²SCAN, though it may not be that method's own highest. It's r²SCAN's value times their ratio, which may be from a smaller cell or fewer k-points. A small v is a vacancy. For modes of heavier atoms, r²SCAN passed a check against 45 measured lines in semiconductors, with none in an oxide. It found no mode for one. Its harmonic values of the rest were 2.0% off on average and 9% at worst, and its changes between defects in one host were 8% off, with the right sign in 269 of the 270 that were over 3%. HSE06 was about 2% off, and PBEsol and RPBE 3 to 4% too low."], "members": [{"member": "-1", "note": "In r²SCAN it lies 9% above the host's phonon bands. The light atom with the largest share is O (52%), which is nearest to Si at 1.68 Å and Si at 1.68 Å.", "r²SCAN": 1039.0, "HSE06": 1041.0, "PBEsol": 1004.0, "RPBE": 1009.0}, {"member": "+1", "note": "In r²SCAN it lies 32% above the host's phonon bands. The light atom with the largest share is O (68%), which is nearest to C at 1.42 Å and Si at 1.59 Å.", "r²SCAN": 1258.0, "HSE06": 1297.0, "PBEsol": 1236.0, "RPBE": 1225.0}], "agreement": {"margin": 10.0, "all methods": {"on_each_member's_sign": {"agree": 2, "disagree": 0}, "on_each_pair's_order": {"agree": 1, "disagree": 0}}, "HSE06 against r²SCAN": {"on_each_member's_sign": {"agree": 2, "disagree": 0}, "on_each_pair's_order": {"agree": 1, "disagree": 0}, "mean_difference": 20.5, "mean_absolute_difference_as_percent_of_the_mean_size": 1.8, "mean_absolute_difference_in_changes_between_members_as_percent_of_their_mean_size": 16.9}, "PBEsol against r²SCAN": {"on_each_member's_sign": {"agree": 2, "disagree": 0}, "on_each_pair's_order": {"agree": 1, "disagree": 0}, "mean_difference": -28.5, "mean_absolute_difference_as_percent_of_the_mean_size": 2.5, "mean_absolute_difference_in_changes_between_members_as_percent_of_their_mean_size": 5.9}, "RPBE against r²SCAN": {"on_each_member's_sign": {"agree": 2, "disagree": 0}, "on_each_pair's_order": {"agree": 1, "disagree": 0}, "mean_difference": -31.5, "mean_absolute_difference_as_percent_of_the_mean_size": 2.7, "mean_absolute_difference_in_changes_between_members_as_percent_of_their_mean_size": 1.4}}}]}